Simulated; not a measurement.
{"reaction": "Ta(CH3)3Cl2 + PH3 → Ta(CH3)2(PH2)Cl2 + CH4", "what": "Protolysis in the gas: the PH2 of PH3 takes the place of CH3 on Ta, and that leaves with its H.", "about": "One reaction of two uncharged molecules in the gas. The first is a precursor for atomic layer or chemical vapour deposition, a fragment of one or the product of its earlier exchanges, and the other a co-reactant, etchant, by-product or radical that it may meet. Such reactions run where doses overlap, and are only analogues of those on a surface. The reaction was listed by rule, so the same pair may react faster in another way, and its molecules may never have been made. Each is taken as a monomer, though some, such as BH3 and many of Al's, dimerise. Formulas show which atoms are joined, and no multiple bonds.", "method": {"program": "PySCF 2.15.1, in Gaussian basis sets with density fitting. Elements beyond Kr have scalar-relativistic core potentials, and lighter ones no relativity.", "search": "The learned potential OrbMol-v2 searched each molecule's shapes, conformers and spins. It sought the path from random guesses with the bonds half made, and by drawing the free molecules together, and followed each saddle down on both sides. Isomers of one complex are taken to interconvert freely.", "structures": "The lowest few forms of each molecule and the lowest path's saddles were relaxed in ωB97X-D3(BJ), in def2-TZVP with def2-SVP on C and H. So were that path's intermediates, and the reactants' complex and the deepest one where the potential binds them by over 34 kJ/mol, in one whole spin. That functional also gave the harmonic vibrations (by finite differences), the dipoles, the Mayer bond orders and the Hirshfeld charges, whose free atoms are spherical, spin-restricted Hartree–Fock ones.", "energies": "Single points on those structures in def2-TZVPD, with no counterpoise correction. ωB97M-V is the main method, and each molecule has the spin that is lowest in it. Open shells are unrestricted, and so is a singlet saddle, pair's complex or molecule with a partly filled d shell, where ωB97X-D3(BJ) finds that lower. Those states were tested for stability only in that functional, from which the others start. The d⁰ molecules of Cr, Ru and Os were tested too, unless a doubt says otherwise, but are taken as open shells only where all four functionals prefer that by 8 kJ/mol or more, since exact exchange favours it. Other singlet molecules are restricted and untested. r²SCAN has no exact exchange, and usually puts barriers too low. Spin–orbit coupling is left out, but for the levels of free O, OH and halogen atoms, which are from separate first-order PBE0 runs in our DFT code.", "CCSD(T)": "On restricted Hartree–Fock orbitals with a frozen core, in def2-TZVPP, plus MP2's change on going to def2-QZVPP. It isn't extrapolated to a complete basis. Transition metals' outer s and p shells, and the d shells of Ga to Br and In to I, are correlated in these valence bases with no counterpoise correction, which overbinds their saddles and complexes (by up to 26 kJ/mol, or 39%, in a few tests in MP2).", "thermal_terms": "Ideal gases at 1 bar, of rigid rotors with unscaled harmonic vibrations, each in one conformer. The entropy of modes under about 100 cm⁻¹ is damped by Grimme's formula. All the methods share these terms.", "rates": "Transition-state theory from the free reactants over each saddle, with Eckart's tunnelling. That is in series with their meeting, as hard spheres 5 Å across, and with the products' parting, by detailed balance with such a meeting (or for a single product, with its falling apart at kT/h). They're forward rates, in the limit of high pressure, with any complex in a steady state. An error of 10 kJ/mol changes one eightfold at 300 °C. The shared entropies' error can be tenfold too, and isn't in the spread."}, "known_errors": ["Against measurements on small molecules, ωB97M-V missed three of our five marks. Its reaction enthalpies are off by 7 kJ/mol on average (8%) in 27 cases with no transition metal, which passed, and by 20 (24%) in 14 with one, which missed. Its 16 rates of abstraction are off threefold on average, which passed. Its 12 other rates are off twentyfold, and their changes between like cases by 106%, which missed. The worst are its only two of transition metals: Ti(NMe2)4 with NH3 is ten million times too slow, for no known reason, and Fe(CO)4 with H2, which changes spin, 20,000 times too fast. Its 20 activation energies are off by 7 kJ/mol (42%), which missed. In that order CCSD(T), which lacks that Ti case, is off by 6%, 16%, elevenfold, eightfold and 21%. Four more cases have no calculated rate. Nearly all the rates are of silanes and germanes, and none is of Mo, W, Ru, Rh or Ir, nor of an exchange between centres, a silylation, an addition to an oxo or a transfer of O.", "In 47 random cases with a rate, most of them small, a separate search from other random starts gave one over ten times higher in 1 (2%), by 300,000 times, and over ten times lower in 2.", "DFT refines only the potential's lowest saddle for a stage, unless that fails. "], "molecules": {"Ta(CH3)3Cl2": {"spin": "singlet", "reacting_bonds": ["Ta–C 2.14 Å, order 1.10"], "charges_e": ["Ta +0.68"], "dipole_D": 0.05, "symmetry_number": 6}, "PH3": {"spin": "singlet", "reacting_bonds": ["H–P 1.42 Å, order 0.98"], "dipole_D": 0.72, "symmetry_number": 3}, "Ta(CH3)2(PH2)Cl2": {"spin": "singlet", "reacting_bonds": ["Ta–P 2.51 Å, order 1.14"], "charges_e": ["Ta +0.61"], "dipole_D": 2.04, "symmetry_number": 1}, "CH4": {"spin": "singlet", "reacting_bonds": ["H–C 1.10 Å, order 1.00"], "dipole_D": 0.0, "symmetry_number": 12}}, "reaction_enthalpy_at_298_K_kJ_mol": {"ωB97M-V": -40.2, "PW6B95-D3(BJ)": -50.2, "PBE0-D3(BJ)": -50.4, "r²SCAN-D4": -48.9, "CCSD(T)": -44.4, "range": "10.2 kJ/mol, 22% of their mean size", "signs": "agree"}, "of_which_zero_point_kJ_mol": 7.3, "reaction_entropy_at_298_K_J_mol_K": 1.8, "ωB97M-V_reaction_free_energy_at_1_bar_kJ_mol": {"100 °C": -40.9, "200 °C": -41.2, "300 °C": -41.4, "400 °C": -41.6}, "paths": [{"whole_spin": "singlet", "tries": 128, "path": "The lowest found. A lower one may exist.", "stages": [{"imaginary_mode_cm-1": "912i", "enthalpy_over_the_free_reactants_at_298_K_kJ_mol": {"ωB97M-V": 99.4, "PW6B95-D3(BJ)": 87.0, "PBE0-D3(BJ)": 76.9, "r²SCAN-D4": 82.7, "CCSD(T)": 88.5, "range": "22.5 kJ/mol, 26% of their mean size", "signs": "agree"}, "of_which_zero_point_kJ_mol": 9.5, "entropy_at_298_K_J_mol_K": -169.6, "parting": ["Ta–C 2.36 Å, order 0.72", "H–P 1.66 Å, order 0.46"], "forming": ["Ta–P 2.53 Å, order 0.81", "H–C 1.57 Å, order 0.26"], "other_bonds_between_the_two": ["Ta–H 1.95 Å, order 0.22"], "charge_on_the_first_reactants_atoms_e": -0.09, "structure_Å": "Ta 0.00 0.00 0.00; C 0.69 -1.13 1.74; H 0.81 -2.21 1.62; H 1.70 -0.68 1.85; H 0.14 -0.93 2.66; C -1.63 0.32 -1.41; H -1.92 -0.52 -2.06; H -2.54 0.76 -0.97; H -1.16 1.09 -2.05; C 0.62 -1.86 -1.32; H 1.65 -2.02 -0.97; H 0.66 -1.39 -2.31; H 0.16 -2.85 -1.45; Cl -0.45 1.93 1.21; Cl 1.91 0.85 -1.01; P -1.88 -1.54 0.68; H -1.60 -2.76 1.34; H -0.63 -1.81 -0.37; H -2.80 -2.01 -0.28"}], "lowest_complexes_found": [{"what": "the reactants' complex", "enthalpy_over_the_free_reactants_at_298_K_kJ_mol": {"ωB97M-V": -5.2, "PW6B95-D3(BJ)": -5.1, "PBE0-D3(BJ)": -9.1, "r²SCAN-D4": 1.4, "range": "10.5 kJ/mol, of values near zero", "signs": "too near zero to tell"}, "entropy_at_298_K_J_mol_K": -158.1, "parting": ["Ta–C 2.19 Å, order 1.05", "H–P 1.41 Å, order 0.96"], "forming": ["Ta–P 2.60 Å, order 0.65", "H–C 2.95 Å, order 0.00"], "charge_on_the_first_reactants_atoms_e": -0.23}]}], "rates": {"°C": [100, 200, 300, 400], "log10_rate_constant_cm3_per_molecule_and_s": {"ωB97M-V": [-28.9, -25.8, -23.7, -22.1], "PW6B95-D3(BJ)": [-27.1, -24.4, -22.5, -21.2], "PBE0-D3(BJ)": [-25.7, -23.3, -21.6, -20.4], "r²SCAN-D4": [-26.5, -23.9, -22.1, -20.8], "CCSD(T)": [-27.3, -24.5, -22.7, -21.3], "range": [3.2, 2.5, 2.1, 1.7]}, "ωB97M-V_log10_chance_per_collision": [-19.5, -16.4, -14.4, -12.9], "ωB97M-V_limited_at_300_°C_by": "a saddle", "ωB97M-V_tunnelling_factor_at_the_highest_saddle": [1.8, 1.4, 1.3, 1.2]}, "run_times": ["search over shapes, conformers and spins, with the learned potential OrbMol-v2, 4 runs (4 to 15 atoms): 9 to 43 s each on 4 vCPUs (AMD EPYC, Intel Xeon).", "ωB97X-D3(BJ) relaxations and vibrations, and single points in four functionals, in PySCF, 2 runs (14 to 15 atoms): 556 to 1,466 s each on 8 vCPUs (AMD EPYC).", "ωB97X-D3(BJ) relaxations and vibrations, and single points in four functionals, in PySCF, 2 runs (4 to 5 atoms): 15 to 21 s each on 4 vCPUs (AMD EPYC).", "search for a reaction's path, with the learned potential OrbMol-v2, 2 runs (19 atoms): 499 to 793 s each on 16 vCPUs (AMD EPYC).", "ωB97X-D3(BJ) saddle search and vibrations, and single points in four functionals, in PySCF (19 atoms): 1,174 s on 8 vCPUs (Intel Xeon).", "ωB97X-D3(BJ) relaxation of a complex, its vibrations, and single points in four functionals, in PySCF (19 atoms): 1,468 s on 8 vCPUs (Intel Xeon).", "CCSD(T) in a triple-zeta basis, and MP2 in that and a quadruple-zeta one, in PySCF (19 atoms): 4,240 s on 32 vCPUs (AMD EPYC).", "CCSD(T) in a triple-zeta basis, and MP2 in that and a quadruple-zeta one, in PySCF, 2 runs (14 to 15 atoms): 2,307 to 2,584 s each on 16 vCPUs (AMD EPYC).", "CCSD(T) in a triple-zeta basis, and MP2 in that and a quadruple-zeta one, in PySCF, 2 runs (4 to 5 atoms): 7 s each on 4 vCPUs (AMD EPYC)."]}